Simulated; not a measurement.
{"series": "Light impurities in TiAl, at Al vacancies", "what_changes": "the guest", "about": "These values are gathered from the members' own records, and the series may have further members that aren't given here. A pair of members is compared in the methods that have both. The methods disagree on it if two put it in opposite orders, each by more than any stated margin, and it's otherwise too close to tell if one is within that margin. Signs are counted likewise. A percentage is null where the mean size is within the margin. Agreement between methods doesn't show that they're right.", "quantities": [{"quantity": "the static solution energy from the guest's element, with the removed atom going to its own pure element, in eV", "methods_and_checks": ["Calculated in VASP, in an ideal crystal, at r²SCAN's structures, which began from learned potentials' searches. The other methods are single points. We found no sound measurement for this sort of guest and host, so these values are unchecked."], "members": [{"member": "H", "note": "The guest's element is taken as H₂ gas. Its own record lists a doubt.", "r²SCAN": 2.27, "r²SCAN+rVV10": 2.29, "PBEsol": 2.0, "RPBE": 2.17}, {"member": "He", "note": "The guest's element is taken as He gas. That vacancy isn't a plain one: with the guest a host atom takes another element's site. Its own record lists a doubt.", "r²SCAN": 4.45, "r²SCAN+rVV10": 4.49, "PBEsol": 4.07, "RPBE": 4.04}, {"member": "B", "note": "The guest's element is taken as α-rhombohedral B. Its own record lists a doubt.", "r²SCAN": 1.78, "r²SCAN+rVV10": 1.76, "PBEsol": 1.61, "RPBE": 1.74}, {"member": "C", "note": "The guest's element is taken as diamond, which is not its standard state. Its own record lists a doubt.", "r²SCAN": 2.08, "r²SCAN+rVV10": 2.16, "PBEsol": 2.02, "RPBE": 1.85}, {"member": "N", "note": "The guest's element is taken as N₂ gas. Its own record lists a doubt.", "r²SCAN": -0.03, "r²SCAN+rVV10": -0.09, "PBEsol": -0.28, "RPBE": 0.3}, {"member": "O", "note": "The guest's element is taken as O₂ gas. That vacancy isn't a plain one: with the guest a host atom takes another element's site. Its own record lists a doubt.", "r²SCAN": -2.06, "r²SCAN+rVV10": -2.12, "PBEsol": -2.24, "RPBE": -1.7}, {"member": "F", "note": "The guest's element is taken as F₂ gas. Its own record lists a doubt.", "r²SCAN": -1.01, "r²SCAN+rVV10": -1.05, "PBEsol": -1.0, "RPBE": -0.67}, {"member": "P", "note": "The guest's element is taken as P₂ gas, which is not its standard state. Its own record lists a doubt.", "r²SCAN": -1.47, "r²SCAN+rVV10": -1.68, "PBEsol": -1.86, "RPBE": -1.05}, {"member": "S", "note": "The guest's element is taken as S₂ gas, which is not its standard state. Its own record lists a doubt.", "r²SCAN": -0.34, "r²SCAN+rVV10": -0.55, "PBEsol": -0.81, "RPBE": -0.01}, {"member": "Cl", "note": "The guest's element is taken as Cl₂ gas. Its own record lists a doubt.", "r²SCAN": 1.68, "r²SCAN+rVV10": 1.53, "PBEsol": 1.19, "RPBE": 1.78}, {"member": "Ar", "note": "The guest's element is taken as Ar gas. Its own record lists a doubt.", "r²SCAN": 6.95, "r²SCAN+rVV10": 6.8, "PBEsol": 6.27, "RPBE": 6.91}, {"member": "Br", "note": "The guest's element is taken as Br₂ gas, which is not its standard state. Its own record lists a doubt.", "r²SCAN": 2.3, "r²SCAN+rVV10": 2.1, "PBEsol": 1.76, "RPBE": 2.44}, {"member": "I", "note": "The guest's element is taken as I₂ gas, which is not its standard state. In the lowest interstitial at least one of the host's atoms has left its own site, which may take a high barrier. The values assume that such an atom stays near, though it may go off altogether and leave the guest with a vacancy. Its own record lists a doubt.", "r²SCAN": 2.52, "r²SCAN+rVV10": 2.24, "PBEsol": 1.89, "RPBE": 2.75}], "agreement": {"margin": 0.03, "all methods": {"on_each_member's_sign": {"agree": 11, "disagree": 1, "too_close_to_tell": 1}, "on_each_pair's_order": {"agree": 72, "disagree": 5, "too_close_to_tell": 1}}, "r²SCAN+rVV10 against r²SCAN": {"on_each_member's_sign": {"agree": 12, "disagree": 0, "too_close_to_tell": 1}, "on_each_pair's_order": {"agree": 75, "disagree": 2, "too_close_to_tell": 1}, "mean_difference": -0.0954, "mean_absolute_difference_as_percent_of_the_mean_size": 5.3, "mean_absolute_difference_in_changes_between_members_as_percent_of_their_mean_size": 4.7}, "PBEsol against r²SCAN": {"on_each_member's_sign": {"agree": 12, "disagree": 0, "too_close_to_tell": 1}, "on_each_pair's_order": {"agree": 73, "disagree": 3, "too_close_to_tell": 2}, "mean_difference": -0.346, "mean_absolute_difference_as_percent_of_the_mean_size": 15.6, "mean_absolute_difference_in_changes_between_members_as_percent_of_their_mean_size": 9.0}, "RPBE against r²SCAN": {"on_each_member's_sign": {"agree": 11, "disagree": 0, "too_close_to_tell": 2}, "on_each_pair's_order": {"agree": 76, "disagree": 1, "too_close_to_tell": 1}, "mean_difference": 0.11, "mean_absolute_difference_as_percent_of_the_mean_size": 10.6, "mean_absolute_difference_in_changes_between_members_as_percent_of_their_mean_size": 10.5}}}, {"quantity": "the static binding energy of an interstitial guest to the vacancy, positive where they attract, in eV", "methods_and_checks": ["Calculated in VASP, in an ideal crystal, at r²SCAN's structures, which began from learned potentials' searches. The other methods are single points. We found no sound measurement for this sort of guest and host, so these values are unchecked."], "members": [{"member": "H", "note": "Its own record lists a doubt.", "r²SCAN": 0.68, "r²SCAN+rVV10": 0.68, "PBEsol": 0.61, "RPBE": 0.64}, {"member": "He", "note": "That vacancy isn't a plain one: with the guest a host atom takes another element's site. Its own record lists a doubt.", "r²SCAN": 2.16, "r²SCAN+rVV10": 2.17, "PBEsol": 2.09, "RPBE": 2.23}, {"member": "B", "note": "Its own record lists a doubt.", "r²SCAN": 1.36, "r²SCAN+rVV10": 1.46, "PBEsol": 1.32, "RPBE": 1.04}, {"member": "C", "note": "Its own record lists a doubt.", "r²SCAN": 0.2, "r²SCAN+rVV10": 0.2, "PBEsol": 0.11, "RPBE": 0.2}, {"member": "N", "note": "Its own record lists a doubt.", "r²SCAN": 0.79, "r²SCAN+rVV10": 0.79, "PBEsol": 0.65, "RPBE": 0.74}, {"member": "O", "note": "That vacancy isn't a plain one: with the guest a host atom takes another element's site. Its own record lists a doubt.", "r²SCAN": 1.46, "r²SCAN+rVV10": 1.47, "PBEsol": 1.39, "RPBE": 1.39}, {"member": "F", "note": "Its own record lists a doubt.", "r²SCAN": 2.01, "r²SCAN+rVV10": 2.03, "PBEsol": 1.98, "RPBE": 1.95}, {"member": "P", "note": "Its own record lists a doubt.", "r²SCAN": 4.5, "r²SCAN+rVV10": 4.63, "PBEsol": 4.29, "RPBE": 3.93}, {"member": "S", "note": "Its own record lists a doubt.", "r²SCAN": 3.22, "r²SCAN+rVV10": 3.33, "PBEsol": 3.0, "RPBE": 2.81}, {"member": "Cl", "note": "Its own record lists a doubt.", "r²SCAN": 3.45, "r²SCAN+rVV10": 3.51, "PBEsol": 3.26, "RPBE": 3.24}, {"member": "Ar", "note": "Its own record lists a doubt.", "r²SCAN": 4.64, "r²SCAN+rVV10": 4.69, "PBEsol": 4.32, "RPBE": 4.41}, {"member": "Br", "note": "Its own record lists a doubt.", "r²SCAN": 4.7, "r²SCAN+rVV10": 4.8, "PBEsol": 4.34, "RPBE": 4.23}, {"member": "I", "note": "In the lowest interstitial at least one of the host's atoms has left its own site, which may take a high barrier. The values assume that such an atom stays near, though it may go off altogether and leave the guest with a vacancy. Its own record lists a doubt.", "r²SCAN": 6.88, "r²SCAN+rVV10": 6.99, "PBEsol": 6.51, "RPBE": 6.17}], "agreement": {"margin": 0.03, "all methods": {"on_each_member's_sign": {"agree": 13, "disagree": 0}, "on_each_pair's_order": {"agree": 75, "disagree": 1, "too_close_to_tell": 2}}, "r²SCAN+rVV10 against r²SCAN": {"on_each_member's_sign": {"agree": 13, "disagree": 0}, "on_each_pair's_order": {"agree": 77, "disagree": 0, "too_close_to_tell": 1}, "mean_difference": 0.0538, "mean_absolute_difference_as_percent_of_the_mean_size": 1.9, "mean_absolute_difference_in_changes_between_members_as_percent_of_their_mean_size": 2.5}, "PBEsol against r²SCAN": {"on_each_member's_sign": {"agree": 13, "disagree": 0}, "on_each_pair's_order": {"agree": 76, "disagree": 0, "too_close_to_tell": 2}, "mean_difference": -0.168, "mean_absolute_difference_as_percent_of_the_mean_size": 6.0, "mean_absolute_difference_in_changes_between_members_as_percent_of_their_mean_size": 6.1}, "RPBE against r²SCAN": {"on_each_member's_sign": {"agree": 13, "disagree": 0}, "on_each_pair's_order": {"agree": 77, "disagree": 1}, "mean_difference": -0.236, "mean_absolute_difference_as_percent_of_the_mean_size": 8.9, "mean_absolute_difference_in_changes_between_members_as_percent_of_their_mean_size": 12.2}}}]}